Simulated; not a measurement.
{"formula": "La5Si2C2", "space_group": "Pbam", "property": "Bader charges", "method": {"name": "r²SCAN, with Bader's analysis of the density", "program": "our DFT code", "known_error": "In our tests on over 100 crystals, our DFT code's and VASP's mean charges of an element differed by 0.01 e in the median, and by about 0.3 e at most, in perchlorates, where our DFT code's match a calculation with all the electrons."}, "notes": ["Sites are numbered by element in the order of the structure's list, and are given only where an element's atoms differ by 0.05 e or more.", "A Bader charge is not an oxidation state: in a salt it's usually smaller, and in an alloy it also counts how the atoms share the space.", "Our own script averages the atoms' charges, and gives any maximum of the density on a bond between two like atoms of a non-metal or metalloid to those atoms.", "Electrons between the atoms, as in an electride, count as an atom's unless the density has a maximum there.", "The remaining notes are on the crystal's structure and ground state.", "r²SCAN can give a metal moments that are too large, or that the real one lacks, and can choose the wrong order."], "structure": {"cell": {"a": 8.196, "b": 12.954, "c": 4.314}, "sites": [["La", "2a", 0, 0, 0], ["La", "4g", 0.1785, 0.2883, 0], ["La", "4h", 0.1655, 0.5625, 0.5], ["Si", "4h", 0.0399, 0.8286, 0.5], ["C", "4g", 0.0425, 0.4542, 0]], "relaxed_in": "r²SCAN", "starting_structure": "a guess, made by putting other elements into another crystal's structure, and relaxing or resizing it with learned potentials"}, "values": {"mean_charges_e": {"La": 1.29, "Si": -1.92, "C": -1.3}, "charges_of_unlike_sites_e": {"La1": 0.98, "La2": 1.42, "La3": 1.3}, "mean_basin_volumes_Å3": {"La": 25.3, "Si": 35.2, "C": 16.1}}, "ground_state": {"method": "r²SCAN", "program": "our DFT code", "energy_above_hull_meV_per_atom": 0, "magnetic_order": "antiferromagnetic"}, "run_times": {"this_property": ["Our DFT code, r²SCAN single point with Bader charges (18 atoms, 210 k-points, spin-polarised): 80 s on 16 vCPUs (AMD EPYC)."]}}